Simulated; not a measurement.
{"formula": "Sc3S4", "space_group": "C2/m", "property": "Bader charges", "method": {"name": "r²SCAN, with Bader's analysis of the density", "program": "our DFT code", "known_error": "In our tests on over 100 crystals, our DFT code's and VASP's mean charges of an element differed by 0.01 e in the median, and by about 0.3 e at most, in perchlorates, where our DFT code's match a calculation with all the electrons."}, "notes": ["Sites are numbered by element in the order of the structure's list, and are given only where an element's atoms differ by 0.05 e or more.", "A Bader charge is not an oxidation state: in a salt it's usually smaller, and in an alloy it also counts how the atoms share the space.", "Our own script averages the atoms' charges, and gives any maximum of the density on a bond between two like atoms of a non-metal or metalloid to those atoms.", "Electrons between the atoms, as in an electride, count as an atom's unless the density has a maximum there."], "structure": {"cell": {"a": 12.216, "b": 3.68, "c": 6.402, "beta": 101.36}, "sites": [["Sc", "2a", 0, 0, 0], ["Sc", "4i", 0.245, 0, 0.742], ["S", "4i", 0.1302, 0, 0.3652], ["S", "4i", 0.3754, 0, 0.1214]], "relaxed_in": "r²SCAN", "starting_structure": "a guess, made by putting other elements into another crystal's structure, and relaxing or resizing it with learned potentials"}, "values": {"mean_charges_e": {"Sc": 1.8, "S": -1.35}, "charges_of_unlike_sites_e": {"S1": -1.29, "S2": -1.4}, "mean_basin_volumes_Å3": {"Sc": 10.2, "S": 27.6}}, "ground_state": {"method": "r²SCAN", "program": "our DFT code", "energy_above_hull_meV_per_atom": 0, "magnetic_order": "none"}, "run_times": {"this_property": ["Our DFT code, r²SCAN single point with Bader charges (7 atoms, 640 k-points): 6 s on 16 vCPUs (AMD EPYC)."]}}